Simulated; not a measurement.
{"material": "R-3c Al₂O₃(01-12) on Fm-3m RbBr(110)", "family": "junctions of semiconductors and insulators", "design": {"substrate": "RbBr", "film": "Al2O3", "fit": 1}, "method": "One abrupt interface between two stoichiometric slabs in vacuum, at 0 K, with the film strained to the substrate. Indices are on the axes of each space group's standard setting. Each crystal was relaxed beforehand in r²SCAN+rVV10 in VASP. The learned potential PET-MAD ranked its faces and endings, and with D3 chose the arrangement, and but for magnetic metals and some other magnets set the film's thinning and inner displacements and each slab's far face, which DFT holds as they are. r²SCAN+rVV10 in our DFT code (PAW, 480 eV, dipole correction) relaxed up to 6 Å on each side of the interface, and the same atoms of each slab alone, for up to three pairs of endings. The values are those of the pair with the highest work of separation less the cost of its two cuts, which is the potential's less what the bare slabs gain in DFT. Band edges are those of the unstrained bulk crystals in HSE06, plus any spin–orbit shift from r²SCAN in VASP, lined up by the atoms' potentials in each slab's middle, and followed to the interface along any field there.", "check_against_measurements": {"summary": "The valence offsets were compared with published measurements on 103 pairs, whatever face was measured, and the conduction offsets on 40, many of them derived from measured gaps. They were 0.91 and 0.93 eV off (root mean square). Half of the valence offsets were within 0.38 eV, but 19 missed by over 1 eV, and the worst by 3.9 eV. Sorted afterwards, those with a face that is said to be made neutral by a partly filled plane, or with a warning of a field, did no better than predicting no change, and those with a gap of over 6 eV were about 1.2 eV off. The work and the dipole are unchecked. About a fifth of the library was added after this comparison: most of its magnets, ordered alloys and semimetals, every crystal of over 24 atoms, and those with Pr, Nd or a noble gas.", "properties": {"valence offset": {"bar": "missed, with a mean error in a change of 0.92 eV, against a bar of 0.35 and 1.76 for predicting no change", "least_change_taken_as_resolved": "0.95 eV"}, "conduction offset": {"bar": "missed, with a mean error in a change of 0.70 eV, against a bar of 0.35 and 1.42 for predicting no change", "least_change_taken_as_resolved": "0.95 eV"}}}, "known_limit": "Our DFT code often warns that a k-mesh, which is shifted off Γ, lacks the crystal's symmetry. For 107 bulk crystals with that warning, the HSE06 gaps were within 0.1 eV of VASP's. Its effect on the slabs is untested.", "warnings": ["Nothing tests how far the two crystals would react in time, or whether this interface could be grown. Other faces, endings or oxygen contents can give very different values."], "substrate": {"formula": "RbBr", "space_group": "Fm-3m", "lattice_lengths_A": [6.857, 6.857, 6.857], "face": "(110)", "cells_in_the_ending": 1, "outer_planes_before_relaxing": "RbBr, RbBr at 2.4 Å", "on_the_relaxed_bare_face": "each element's outermost atom lies at a depth of 0.0 Å for Br and 0.0 Å for Rb", "hse06_gap_eV": 5.36, "r2scan_rvv10_gap_without_spin_orbit_coupling_eV": 4.85, "spin_orbit_coupling_included": true, "bare_ionisation_energy_eV": 6.45, "bare_electron_affinity_eV": 1.09}, "film": {"formula": "Al2O3", "space_group": "R-3c", "lattice_lengths_A": [4.749, 4.749, 12.952], "face": "(01-12)", "cells_in_the_ending": 1, "outer_planes_before_relaxing": "O₂, Al₂ at 0.4 Å, O₂ at 1.1 Å, Al₂ at 1.8 Å", "on_the_relaxed_bare_face": "each element's outermost atom lies at a depth of 0.0 Å for O and 0.4 Å for Al", "note": "The lattice lengths are the unstrained crystal's, and the bare levels the strained film's.", "hse06_gap_eV": 8.2, "r2scan_rvv10_gap_without_spin_orbit_coupling_eV": 7.18, "spin_orbit_coupling_included": false, "bare_ionisation_energy_eV": 8.3, "bare_electron_affinity_eV": 0.1}, "fit": "4 cells of Al₂O₃(01-12) on 3 of RbBr(110), with [2-1-10] along [1-10], in 99.7 Å² and 248 atoms; the film is strained by +2.1% and +0.5% in the plane and −0.7% along its normal", "values": {"valence_offset_eV": -0.76, "conduction_offset_eV": 2.08, "work_of_separation_J_per_m2": 0.46, "shortest_distance_across_A": 2.61, "interface_dipole_eV": 1.1, "alignment": "straddling (type I), with the lower conduction edge in RbBr and the higher valence edge in RbBr"}, "standard_errors": {}, "definitions": {"valence_offset_eV": "The film's valence edge less the substrate's.", "conduction_offset_eV": "The film's conduction edge less the substrate's.", "work_of_separation_J_per_m2": "The energy to part the interface into two relaxed slabs, with the film still strained.", "shortest_distance_across_A": "The shortest distance between an atom of the substrate and one of the film.", "interface_dipole_eV": "How far joining raises the film's levels against the substrate's, from where a common vacuum level puts them."}, "search": ["the learned potential PET-MAD, with D3's dispersion, relaxed 32 placings, and has a work of separation of 0.50 J/m² for this one", "RbBr ends, before relaxing and in one cell of its face, in RbBr, RbBr at 2.4 Å", "Al₂O₃ ends, before relaxing and in one cell of its face, in O₂, Al₂ at 0.4 Å, O₂ at 1.1 Å, Al₂ at 1.8 Å"], "other_endings": [], "bonding": "shortest distance across 2.61 Å (Al–Br, the film's atom first); contacts within 1.17 times their covalent radii and 0.7 Å of both atoms' shortest: Al–Br 3.0 per nm² at 2.61–2.79 Å, O–Rb 6.0 per nm² at 2.84–3.30 Å, Al–Rb 5.0 per nm² at 3.32–3.45 Å", "structure": {"cell_A": [[4.848, 0.0, 0.0], [0.0, 20.57, 0.0], [0.0, 0.0, 48.0]], "symbols": "Rb Br Rb Br Rb Br Rb Br Rb Br Rb Br Rb Br Rb Br Rb Br Rb Br Rb Br Rb Br Rb Br Rb Br Rb Br Rb Br Rb Br Rb Br Rb Br Rb Br Rb Br Rb Br Rb Br Rb Br O O Al Al O O Al Al O O O O Al Al O O Al Al O O O O Al Al O O Al Al O O O O Al Al O O Al Al O O O O Al Al O O Al Al O O O O Al Al O O Al Al O O O O Al Al O O Al Al O O O O Al Al O O Al Al O O O O Al Al O O Al Al O O O O Al Al O O Al Al O O O O Al Al O O Al Al O O O O Al Al O O Al Al O O O O Al Al O O Al Al O O O O Al Al O O Al Al O O O O Al Al O O Al Al O O O O Al Al O O Al Al O O O O Al Al O O Al Al O O O O Al Al O O Al Al O O O O Al Al O O Al Al O O O O Al Al O O Al Al O O", "substrate_atoms": 48, "positions_from_the_learned_potential_A": [[2.42, 3.42, 6.54], [2.44, 6.85, 6.53], [0.01, 6.86, 8.86], [4.84, 3.43, 8.85], [2.42, 3.43, 11.32], [2.42, 0.0, 11.32], [0.0, 0.0, 13.75], [0.0, 3.43, 13.75], [2.42, 3.43, 16.17], [2.42, 6.86, 16.17], [0.0, 0.0, 18.59], [0.0, 3.43, 18.59], [2.33, 3.49, 21.08], [2.46, 0.03, 21.02], [0.07, 0.1, 23.33], [4.69, 3.6, 23.46], [2.42, 10.28, 6.54], [2.44, 13.71, 6.53], [0.01, 13.72, 8.86], [4.84, 10.29, 8.85], [2.42, 10.28, 11.32], [2.42, 6.86, 11.32], [0.0, 6.86, 13.75], [0.0, 10.28, 13.75], [2.42, 10.28, 16.17], [2.42, 13.71, 16.17], [0.0, 6.86, 18.59], [0.0, 10.28, 18.59], [2.22, 10.29, 21.13], [2.25, 6.88, 21.0], [4.46, 6.82, 23.36], [4.47, 10.09, 23.53], [2.42, 17.14, 6.54], [2.44, 20.57, 6.53], [0.01, 0.0, 8.86], [4.84, 17.14, 8.85], [2.42, 17.14, 11.32], [2.42, 13.71, 11.32], [0.0, 13.71, 13.75], [0.0, 17.14, 13.75], [2.42, 17.14, 16.17], [2.42, 20.57, 16.17], [0.0, 13.71, 18.59], [0.0, 17.14, 18.59], [2.63, 17.16, 21.09], [2.71, 13.72, 21.11], [0.54, 13.82, 23.5], [0.36, 17.24, 23.48], [2.02, 4.78, 41.47], [2.87, 2.2, 41.47], [3.51, 5.67, 41.06], [1.38, 3.1, 41.06], [0.28, 1.63, 40.58], [4.61, 4.2, 40.58], [1.22, 5.34, 39.81], [3.68, 2.77, 39.81], [2.91, 0.92, 39.35], [1.98, 3.49, 39.35], [4.41, 2.68, 38.09], [0.49, 5.25, 38.09], [1.23, 3.43, 37.7], [3.66, 0.86, 37.7], [2.72, 4.57, 37.01], [2.18, 1.99, 37.01], [3.66, 3.12, 36.31], [1.23, 5.7, 36.31], [0.5, 3.88, 35.96], [4.4, 1.31, 35.95], [1.97, 5.61, 34.62], [2.92, 3.04, 34.62], [3.66, 1.22, 34.26], [1.24, 3.79, 34.26], [0.29, 2.35, 33.56], [4.6, 4.92, 33.56], [1.24, 0.91, 32.87], [3.65, 3.48, 32.87], [2.92, 1.66, 32.51], [1.97, 4.24, 32.51], [4.4, 3.39, 31.17], [0.5, 0.82, 31.17], [1.23, 4.14, 30.81], [3.66, 1.57, 30.81], [2.72, 5.27, 30.14], [2.18, 2.71, 30.13], [3.67, 3.85, 29.42], [1.23, 1.27, 29.45], [0.51, 4.6, 29.03], [4.41, 2.02, 29.05], [1.98, 1.18, 27.8], [2.96, 3.78, 27.75], [3.68, 1.96, 27.34], [1.28, 4.49, 27.3], [0.31, 3.05, 26.61], [4.67, 5.65, 26.51], [1.38, 1.61, 26.13], [3.6, 4.13, 25.92], [2.87, 2.45, 25.69], [2.09, 5.07, 25.64], [2.02, 20.2, 41.47], [2.87, 17.63, 41.47], [3.51, 0.53, 41.06], [1.38, 18.53, 41.06], [0.28, 17.06, 40.58], [4.61, 19.63, 40.58], [1.22, 0.2, 39.81], [3.68, 18.2, 39.81], [2.91, 16.35, 39.35], [1.98, 18.92, 39.35], [4.41, 18.11, 38.09], [0.49, 0.11, 38.09], [1.23, 18.86, 37.7], [3.66, 16.29, 37.7], [2.72, 19.99, 37.01], [2.18, 17.42, 37.01], [3.66, 18.55, 36.31], [1.23, 0.55, 36.31], [0.5, 19.31, 35.96], [4.4, 16.74, 35.95], [1.97, 0.46, 34.62], [2.92, 18.46, 34.62], [3.66, 16.65, 34.26], [1.24, 19.22, 34.26], [0.29, 17.78, 33.56], [4.6, 20.35, 33.56], [1.24, 16.33, 32.87], [3.65, 18.91, 32.87], [2.92, 17.09, 32.51], [1.97, 19.66, 32.51], [4.4, 18.82, 31.17], [0.5, 16.25, 31.17], [1.23, 19.57, 30.81], [3.66, 17.0, 30.81], [2.71, 0.13, 30.15], [2.16, 18.13, 30.14], [3.65, 19.26, 29.45], [1.22, 16.7, 29.42], [0.46, 20.02, 29.05], [4.37, 17.44, 29.04], [1.92, 16.62, 27.74], [2.86, 19.21, 27.81], [3.61, 17.33, 27.32], [1.18, 19.92, 27.34], [0.23, 18.51, 26.58], [4.6, 0.5, 26.55], [1.29, 17.05, 25.88], [3.48, 19.58, 26.14], [2.83, 17.93, 25.69], [2.0, 20.49, 25.63], [2.02, 15.06, 41.47], [2.87, 12.49, 41.47], [3.51, 15.96, 41.06], [1.38, 13.39, 41.06], [0.28, 11.92, 40.58], [4.61, 14.49, 40.58], [1.22, 15.62, 39.81], [3.68, 13.05, 39.81], [2.91, 11.2, 39.35], [1.98, 13.77, 39.35], [4.41, 12.96, 38.09], [0.49, 15.53, 38.09], [1.23, 13.72, 37.7], [3.66, 11.15, 37.7], [2.72, 14.85, 37.01], [2.18, 12.28, 37.01], [3.66, 13.41, 36.31], [1.23, 15.98, 36.31], [0.5, 14.16, 35.96], [4.4, 11.59, 35.95], [1.97, 15.89, 34.62], [2.92, 13.32, 34.62], [3.66, 11.5, 34.26], [1.24, 14.07, 34.26], [0.29, 12.63, 33.56], [4.6, 15.2, 33.56], [1.24, 11.19, 32.87], [3.65, 13.76, 32.87], [2.92, 11.95, 32.51], [1.97, 14.52, 32.51], [4.4, 13.67, 31.17], [0.5, 11.1, 31.17], [1.23, 14.43, 30.81], [3.66, 11.86, 30.81], [2.7, 15.56, 30.13], [2.18, 12.99, 30.15], [3.65, 14.12, 29.45], [1.23, 11.55, 29.45], [0.47, 14.88, 29.04], [4.41, 12.32, 29.05], [2.0, 11.51, 27.82], [2.87, 14.06, 27.8], [3.67, 12.2, 27.35], [1.17, 14.84, 27.32], [0.25, 13.36, 26.54], [4.55, 15.9, 26.56], [1.35, 11.85, 26.14], [3.45, 14.46, 26.13], [2.82, 12.79, 25.64], [1.98, 15.32, 25.63], [2.02, 9.92, 41.47], [2.87, 7.35, 41.47], [3.51, 10.81, 41.06], [1.38, 8.24, 41.06], [0.28, 6.78, 40.58], [4.61, 9.35, 40.58], [1.22, 10.48, 39.81], [3.68, 7.91, 39.81], [2.91, 6.06, 39.35], [1.98, 8.63, 39.35], [4.41, 7.82, 38.09], [0.49, 10.39, 38.09], [1.23, 8.58, 37.7], [3.66, 6.01, 37.7], [2.72, 9.71, 37.01], [2.18, 7.14, 37.01], [3.66, 8.27, 36.31], [1.23, 10.84, 36.31], [0.5, 9.02, 35.96], [4.4, 6.45, 35.95], [1.97, 10.75, 34.62], [2.92, 8.18, 34.62], [3.66, 6.36, 34.26], [1.24, 8.93, 34.26], [0.29, 7.49, 33.56], [4.6, 10.06, 33.56], [1.24, 6.05, 32.87], [3.65, 8.62, 32.87], [2.92, 6.81, 32.51], [1.97, 9.38, 32.51], [4.4, 8.53, 31.17], [0.5, 5.96, 31.17], [1.23, 9.29, 30.81], [3.66, 6.72, 30.81], [2.72, 10.42, 30.14], [2.19, 7.85, 30.13], [3.67, 8.98, 29.42], [1.25, 6.4, 29.43], [0.51, 9.73, 29.04], [4.43, 7.16, 29.03], [2.04, 6.35, 27.78], [2.96, 8.91, 27.74], [3.73, 7.11, 27.3], [1.26, 9.61, 27.33], [0.33, 8.19, 26.54], [4.63, 10.81, 26.63], [1.45, 6.73, 26.11], [3.57, 9.37, 25.91], [2.91, 7.64, 25.6], [2.02, 10.22, 25.72]], "relaxed_positions_A": [[2.42, 3.42, 6.54], [2.44, 6.85, 6.53], [0.01, 6.86, 8.86], [4.84, 3.43, 8.85], [2.42, 3.43, 11.32], [2.42, 0.0, 11.32], [0.0, 0.0, 13.75], [0.0, 3.43, 13.75], [2.42, 3.43, 16.17], [2.42, 6.86, 16.17], [0.0, 0.0, 18.59], [0.0, 3.43, 18.59], [2.33, 3.49, 21.08], [2.46, 0.03, 20.99], [0.08, 0.1, 23.32], [4.71, 3.59, 23.44], [2.42, 10.28, 6.54], [2.44, 13.71, 6.53], [0.01, 13.72, 8.86], [4.84, 10.29, 8.85], [2.42, 10.28, 11.32], [2.42, 6.86, 11.32], [0.0, 6.86, 13.75], [0.0, 10.28, 13.75], [2.42, 10.28, 16.17], [2.42, 13.71, 16.17], [0.0, 6.86, 18.59], [0.0, 10.28, 18.59], [2.22, 10.29, 21.13], [2.24, 6.88, 20.97], [4.44, 6.82, 23.36], [4.49, 10.1, 23.53], [2.42, 17.14, 6.54], [2.44, 20.57, 6.53], [0.01, 0.0, 8.86], [4.84, 17.14, 8.85], [2.42, 17.14, 11.32], [2.42, 13.71, 11.32], [0.0, 13.71, 13.75], [0.0, 17.14, 13.75], [2.42, 17.14, 16.17], [2.42, 20.57, 16.17], [0.0, 13.71, 18.59], [0.0, 17.14, 18.59], [2.63, 17.16, 21.09], [2.7, 13.73, 21.07], [0.55, 13.82, 23.49], [0.35, 17.23, 23.48], [2.02, 4.77, 41.47], [2.87, 2.2, 41.47], [3.51, 5.67, 41.07], [1.38, 3.1, 41.07], [0.28, 1.63, 40.59], [4.61, 4.2, 40.59], [1.22, 5.34, 39.82], [3.68, 2.77, 39.82], [2.91, 0.92, 39.36], [1.98, 3.49, 39.36], [4.41, 2.68, 38.1], [0.49, 5.25, 38.1], [1.23, 3.43, 37.7], [3.66, 0.86, 37.7], [2.72, 4.56, 37.01], [2.18, 1.99, 37.01], [3.66, 3.12, 36.32], [1.23, 5.69, 36.32], [0.5, 3.88, 35.96], [4.4, 1.31, 35.96], [1.97, 5.6, 34.62], [2.92, 3.03, 34.62], [3.66, 1.22, 34.26], [1.24, 3.79, 34.26], [0.29, 2.35, 33.57], [4.6, 4.92, 33.57], [1.24, 0.9, 32.87], [3.65, 3.47, 32.87], [2.92, 1.66, 32.51], [1.97, 4.23, 32.51], [4.4, 3.38, 31.17], [0.5, 0.81, 31.17], [1.23, 4.14, 30.81], [3.66, 1.57, 30.82], [2.72, 5.27, 30.14], [2.18, 2.7, 30.13], [3.67, 3.85, 29.43], [1.23, 1.27, 29.45], [0.51, 4.6, 29.03], [4.41, 2.02, 29.05], [1.98, 1.19, 27.8], [2.95, 3.78, 27.76], [3.67, 1.96, 27.34], [1.28, 4.49, 27.31], [0.31, 3.05, 26.6], [4.67, 5.65, 26.52], [1.38, 1.62, 26.12], [3.6, 4.13, 25.94], [2.88, 2.45, 25.69], [2.09, 5.07, 25.65], [2.02, 20.2, 41.47], [2.87, 17.63, 41.47], [3.51, 0.53, 41.07], [1.38, 18.52, 41.07], [0.28, 17.06, 40.59], [4.61, 19.63, 40.59], [1.22, 0.19, 39.82], [3.68, 18.19, 39.82], [2.91, 16.34, 39.36], [1.98, 18.91, 39.36], [4.41, 18.1, 38.1], [0.49, 0.1, 38.1], [1.23, 18.86, 37.7], [3.66, 16.29, 37.7], [2.72, 19.99, 37.01], [2.18, 17.42, 37.01], [3.66, 18.55, 36.32], [1.23, 0.55, 36.32], [0.5, 19.3, 35.96], [4.4, 16.73, 35.96], [1.97, 0.46, 34.62], [2.92, 18.46, 34.62], [3.66, 16.64, 34.26], [1.24, 19.21, 34.26], [0.29, 17.77, 33.57], [4.6, 20.34, 33.57], [1.24, 16.33, 32.87], [3.65, 18.9, 32.87], [2.92, 17.09, 32.51], [1.97, 19.66, 32.51], [4.4, 18.81, 31.17], [0.5, 16.24, 31.17], [1.23, 19.57, 30.81], [3.66, 17.0, 30.82], [2.71, 0.13, 30.15], [2.17, 18.13, 30.14], [3.65, 19.26, 29.45], [1.22, 16.7, 29.43], [0.47, 20.02, 29.05], [4.38, 17.44, 29.04], [1.92, 16.62, 27.74], [2.86, 19.21, 27.81], [3.61, 17.34, 27.32], [1.18, 19.92, 27.34], [0.23, 18.51, 26.58], [4.6, 0.49, 26.55], [1.29, 17.04, 25.9], [3.48, 19.57, 26.14], [2.83, 17.93, 25.69], [2.0, 20.49, 25.63], [2.02, 15.06, 41.47], [2.87, 12.49, 41.47], [3.51, 15.95, 41.07], [1.38, 13.38, 41.07], [0.28, 11.91, 40.59], [4.61, 14.49, 40.59], [1.22, 15.62, 39.82], [3.68, 13.05, 39.82], [2.91, 11.2, 39.36], [1.98, 13.77, 39.36], [4.41, 12.96, 38.1], [0.49, 15.53, 38.1], [1.23, 13.72, 37.7], [3.66, 11.14, 37.7], [2.72, 14.85, 37.01], [2.18, 12.28, 37.01], [3.66, 13.4, 36.32], [1.23, 15.98, 36.32], [0.5, 14.16, 35.96], [4.4, 11.59, 35.96], [1.97, 15.89, 34.62], [2.92, 13.32, 34.62], [3.66, 11.5, 34.26], [1.24, 14.07, 34.26], [0.29, 12.63, 33.57], [4.6, 15.2, 33.57], [1.24, 11.19, 32.87], [3.65, 13.76, 32.87], [2.92, 11.94, 32.51], [1.97, 14.52, 32.51], [4.4, 13.67, 31.17], [0.5, 11.1, 31.17], [1.23, 14.43, 30.81], [3.66, 11.85, 30.82], [2.7, 15.56, 30.13], [2.18, 12.99, 30.15], [3.65, 14.12, 29.45], [1.23, 11.55, 29.45], [0.46, 14.88, 29.04], [4.41, 12.31, 29.05], [2.0, 11.51, 27.81], [2.87, 14.06, 27.8], [3.67, 12.2, 27.35], [1.17, 14.84, 27.33], [0.25, 13.36, 26.55], [4.55, 15.9, 26.56], [1.35, 11.85, 26.13], [3.45, 14.46, 26.13], [2.82, 12.79, 25.64], [1.97, 15.32, 25.63], [2.02, 9.91, 41.47], [2.87, 7.34, 41.47], [3.51, 10.81, 41.07], [1.38, 8.24, 41.07], [0.28, 6.77, 40.59], [4.61, 9.34, 40.59], [1.22, 10.48, 39.82], [3.68, 7.91, 39.82], [2.91, 6.06, 39.36], [1.98, 8.63, 39.36], [4.41, 7.82, 38.1], [0.49, 10.39, 38.1], [1.23, 8.57, 37.7], [3.66, 6.0, 37.7], [2.72, 9.7, 37.01], [2.18, 7.13, 37.01], [3.66, 8.26, 36.32], [1.23, 10.83, 36.32], [0.5, 9.02, 35.96], [4.4, 6.45, 35.96], [1.97, 10.74, 34.62], [2.92, 8.17, 34.62], [3.66, 6.36, 34.26], [1.24, 8.93, 34.26], [0.29, 7.49, 33.57], [4.6, 10.06, 33.57], [1.24, 6.05, 32.87], [3.65, 8.62, 32.87], [2.92, 6.8, 32.51], [1.97, 9.37, 32.51], [4.4, 8.53, 31.17], [0.5, 5.96, 31.17], [1.23, 9.28, 30.81], [3.66, 6.71, 30.82], [2.72, 10.41, 30.14], [2.19, 7.84, 30.13], [3.67, 8.98, 29.43], [1.25, 6.4, 29.44], [0.51, 9.73, 29.04], [4.43, 7.16, 29.03], [2.04, 6.35, 27.79], [2.96, 8.91, 27.75], [3.73, 7.11, 27.3], [1.27, 9.61, 27.33], [0.33, 8.19, 26.54], [4.63, 10.8, 26.63], [1.44, 6.73, 26.11], [3.57, 9.37, 25.93], [2.91, 7.63, 25.61], [2.02, 10.21, 25.72]], "largest_force_eV_per_A": 0.033}, "run_times": ["structure search with the learned potential PET-MAD and D3 (248 atoms): 607 s on 16 vCPUs (Intel Xeon).", "r²SCAN+rVV10 potentials and edges of a bulk crystal in our DFT code, 2 runs (2 to 10 atoms): 4 to 8 s each on 16 vCPUs (AMD EPYC).", "HSE06 band edges of a bulk crystal in our DFT code, 2 runs (2 to 10 atoms): 5 to 20 s each on 16 vCPUs (AMD EPYC, Intel Xeon).", "r²SCAN+rVV10 relaxation of a slab in our DFT code, 3 runs (48 to 248 atoms): 25 to 727 s each on 16 vCPUs (AMD EPYC).", "r²SCAN+rVV10 single point of a slab in our DFT code, 3 runs (48 to 248 atoms): 35 to 388 s each on 16 vCPUs (AMD EPYC, Intel Xeon)."]}